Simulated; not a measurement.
{"property": "nucleation of a metal on a surface: a small cluster, flat against heaped", "metal": "Sb", "atoms": 2, "substrate": "Ta(110)", "series": ["Sb clusters on Ta(110), by the number of atoms", "Clusters of 2 atoms on Ta(110), by the metal", "Clusters of 2 Sb atoms, by the substrate"], "slab": "The slab was cut from the bulk crystal, and its lowest 48 atoms are held. Its cell has 96 atoms.", "method": "Plane-wave PAW DFT, with a dipole correction, a 3×3 k-mesh and 0.15 eV of Gaussian smearing, from which the energies are extrapolated to none. r²SCAN+rVV10 (cutoff 450 eV) chose the structures. RPBE (420 eV) and PBEsol (420 eV) relaxed those again wherever they give a value, with no wider search. Each of these has its own lattice constant. In the DFT code each final energy had a search for lower electronic states with collinear spins, which doesn't try every magnetic order. There is no spin–orbit, zero-point or thermal term, and no vibrations were calculated. The free atom is in each method's lowest state, which needn't be the real atom's.", "search": "The learned potentials PET-MAD-S v1.6.0 and PET-OMat-S v1.0.0 (with D3) relaxed 200 random, grown and altered starts, and any that split or came within 4.3 Å of its periodic image was dropped. r²SCAN+rVV10 at 450 eV on a 2×2 k-mesh shifted off Γ began to relax 6 of their low structures, and went on with 3, of which 1 had the full settings. A potential also chose some of the relaxations' steps, but every structure here ends on DFT's own forces (at most 0.06 eV/Å, or 0.08 in the other relaxed methods).", "definitions": "A cluster is heaped if an atom sits on top of others, or stands over 1.2 Å above one and clearly further from the slab, so an upright one counts. Any other is called flat, and can be tilted, puckered or even three-dimensional. Either may be a saddle. One under which a bond of the slab has parted counts apart, as reacted. Reactions, alloying and defects weren't searched for. But for their difference, the energies are of the lower of flat and heaped, and a positive binding is a gain.", "known_errors": "This method missed our own marks against measurements. In r²SCAN+rVV10, dimers' binding on metals had a median error of 47% (0.09 eV; always guessing the measured median gives 34%), too strong in 6 of 14, with the right sign in 10 of 11 changes over 0.1 eV. Lone atoms' binding, nearly all on metals, had a median error of 26% (0.53 eV; always guessing the measured median gives 15%), too strong in 21 of 26, with the right sign in 48 of 62 changes over 0.1 eV. Whether the flat cluster of six is the lower gave the observed wetting in 50 of 59 pairs, and wrongly said 'wets' in 9 and 'does not wet' in 0, while guessing that metals alone are wetted gets 50. No nitride, silica or passivated face was among these. A search of twice the effort from another seed, on 25 random pairs of this sort, ended over 0.1 eV lower for 8 of 129 structures and as much higher for 1 (by at most 1.2 eV, or 11% of that one's binding against free atoms). It found 6 forms that the first hadn't, and missed 3. With a denser mesh (and a metal one layer thicker) or a wider sheet, the binding per atom of 12 clusters of four against free atoms moved by at most 0.09 eV (2%). Heaped less flat moved by at most 0.11 eV (10% of its mean size), but for one case whose new search missed the lowest heap, by 2.0 eV.", "energies_eV": {"binding per atom, against lone adatoms": {"r²SCAN+rVV10": -0.02, "RPBE": -0.02, "PBEsol": 0.02}, "binding of the last atom, against a lone adatom": {"r²SCAN+rVV10": -0.04, "RPBE": -0.04, "PBEsol": 0.04}, "binding per atom, against free atoms": {"r²SCAN+rVV10": 4.71, "RPBE": 3.98, "PBEsol": 4.83}}, "agreement_on_the_sign": {"binding per atom, against lone adatoms": "too close to tell, as a value is within 0.04 eV of zero"}, "forms_not_found": {"heaped": "Of the heaped structures that r²SCAN+rVV10 followed, 1 fell apart and 1 became flat."}, "structures_in_r²SCAN+rVV10": {"surface_cell_ang": [[11.41, -8.07], [7.61, 10.76]], "flat": {"shape": "a line", "raised_atoms": 0, "distances_between_neighbours_ang": [3.05], "each_atom's_nearest_in_the_slab_ang": ["Ta 2.77, Ta 2.84, Ta 3.14", "Ta 2.77, Ta 2.84, Ta 3.14"], "heights_over_the_clean_slab's_highest_atom_but_H_ang": [2.22, 2.22], "largest_move_of_a_slab_atom_but_H_ang": 0.13, "bader_charge_e": -1.1, "atoms'_Hirshfeld_moments_muB": [0.0, 0.0], "moment_of_the_cell_muB": 0.0, "work_function_eV": 5.0, "binding_within_the_cluster_lifted_off_and_frozen_eV": 1.8, "binding_of_that_frozen_cluster_to_the_slab_eV": 7.62, "distance_to_its_periodic_image_ang": 11.6, "atoms_from_its_middle_ang": ["Sb -1.53 -0.05 0.00", "Sb 1.53 0.05 0.00"], "nearest_slab_atoms_ang": ["Ta -2.45 -1.45 -2.21", "Ta 2.45 1.45 -2.21", "Ta 0.42 -1.44 -2.15", "Ta -0.42 1.44 -2.15", "Ta -3.32 1.35 -2.17", "Ta 3.32 -1.35 -2.17"]}}, "lone_adatom": {"binding_against_the_free_atom_eV": {"r²SCAN+rVV10": 4.73, "RPBE": 4.0, "PBEsol": 4.81}, "in_r²SCAN+rVV10": {"each_atom's_nearest_in_the_slab_ang": ["Ta 2.76, Ta 2.76, Ta 3.11, Ta 3.11"], "heights_over_the_clean_slab's_highest_atom_but_H_ang": [2.12], "largest_move_of_a_slab_atom_but_H_ang": 0.13, "bader_charge_e": -0.7, "atoms'_Hirshfeld_moments_muB": [0.0], "moment_of_the_cell_muB": 0.0, "work_function_eV": 5.01}}, "free_atom's_unpaired_electrons": {"r²SCAN+rVV10": 3.0, "RPBE": 3.0, "PBEsol": 3.0}, "clean_slab_in_r²SCAN+rVV10": {"work_function_eV": 4.99}, "run_times": ["search for a cluster's structures on the learned potential PET-MAD-S v1.6.0, 2 runs (97 to 98 atoms): 116 to 369 s each on 8 vCPUs (AMD EPYC, Intel Xeon).", "search for a cluster's structures on the learned potential PET-OMat-S v1.0.0, 2 runs (97 to 98 atoms): 84 to 245 s each on 8 vCPUs (Intel Xeon).", "r²SCAN+rVV10 points of a first look at a cluster (first steps chosen on PET-MAD-S v1.6.0, corrected to them), in the DFT code, 3 runs (97 to 98 atoms): 444 to 737 s each on 8 vCPUs (AMD EPYC, AMD EPYC 9755, Intel Xeon).", "relaxation of a cluster on the slab, with no result as it ran out of memory: 409 s on 8 vCPUs (Intel Xeon).", "r²SCAN+rVV10 points of a first look at a cluster (first steps chosen on PET-OMat-S v1.0.0, corrected to them), in the DFT code (98 atoms): 455 s on 16 vCPUs (AMD EPYC 9755).", "r²SCAN+rVV10 points of a first look at a cluster (first steps chosen on PET-OMat-S v1.0.0, corrected to them), in the DFT code, 4 runs (97 to 98 atoms): 323 to 753 s each on 8 vCPUs (AMD EPYC, AMD EPYC 9755).", "r²SCAN+rVV10 points that relax a cluster (first steps chosen on PET-OMat-S v1.0.0, corrected to them), in the DFT code, 2 runs (98 atoms): 3,744 to 4,755 s each on 8 vCPUs (AMD EPYC 9755).", "r²SCAN+rVV10 points that relax a cluster, with the search for lower states (first steps chosen on PET-OMat-S v1.0.0, corrected to them), in the DFT code (98 atoms): 2,505 s on 32 vCPUs (AMD EPYC 9755).", "RPBE points that relax a cluster, with the search for lower states (first steps chosen on PET-OMat-S v1.0.0, corrected to them), in the DFT code (98 atoms): 912 s on 32 vCPUs (AMD EPYC 9755).", "PBEsol points that relax a cluster, with the search for lower states (first steps chosen on PET-OMat-S v1.0.0, corrected to them), in the DFT code (98 atoms): 738 s on 32 vCPUs (AMD EPYC 9755).", "r²SCAN+rVV10 single points of a cluster lifted off its slab, with the search for lower states, in the DFT code (2 atoms): 93 s on 8 vCPUs (Intel Xeon).", "r²SCAN+rVV10 relaxation of a bulk metal in the DFT code (1 atoms): 12 s on 8 vCPUs (AMD EPYC).", "r²SCAN+rVV10 relaxation of a clean slab (96 atoms): 1,043 s on 32 vCPUs (AMD EPYC).", "test of whether clusters break a slab's bonds, on the learned potential PET-MAD-S v1.6.0 (100 atoms): 71 s on 4 vCPUs (Intel Xeon).", "test of whether clusters break a slab's bonds, on the learned potential PET-OMat-S v1.0.0 (100 atoms): 68 s on 4 vCPUs (Intel Xeon).", "r²SCAN+rVV10 points that relax a cluster, with the search for lower states (first steps chosen on PET-MAD-S v1.6.0, corrected to them), in the DFT code (97 atoms): 3,348 s on 32 vCPUs (AMD EPYC 9755).", "RPBE relaxation of a bulk metal in the DFT code (1 atoms): 9 s on 8 vCPUs (AMD EPYC).", "RPBE relaxation of a clean slab, 2 runs (96 atoms): 118 to 890 s each on 16 vCPUs (AMD EPYC).", "RPBE points that relax a cluster, with the search for lower states (first steps chosen on PET-MAD-S v1.6.0, corrected to them), in the DFT code (97 atoms): 322 s on 32 vCPUs (AMD EPYC).", "PBEsol relaxation of a bulk metal in the DFT code (1 atoms): 8 s on 8 vCPUs (AMD EPYC).", "PBEsol relaxation of a clean slab, 2 runs (96 atoms): 61 to 796 s each on 16 vCPUs (AMD EPYC).", "PBEsol points that relax a cluster, with the search for lower states (first steps chosen on PET-MAD-S v1.6.0, corrected to them), in the DFT code (97 atoms): 773 s on 32 vCPUs (AMD EPYC 9755).", "r²SCAN+rVV10 single point of a clean slab, with the search for lower states, in the DFT code (96 atoms): 1,718 s on 16 vCPUs (AMD EPYC).", "r²SCAN+rVV10 states of a free atom in the DFT code (1 atoms): 40 s on 8 vCPUs (AMD EPYC).", "RPBE single point of a clean slab, with the search for lower states, in the DFT code (96 atoms): 978 s on 16 vCPUs (AMD EPYC).", "RPBE states of a free atom in the DFT code (1 atoms): 14 s on 8 vCPUs (AMD EPYC).", "PBEsol single point of a clean slab, with the search for lower states, in the DFT code (96 atoms): 1,102 s on 16 vCPUs (AMD EPYC).", "PBEsol states of a free atom in the DFT code (1 atoms): 12 s on 8 vCPUs (AMD EPYC)."]}